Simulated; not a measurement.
{"formula": "Sc2TaRu3", "space_group": "Cmmm", "property": "orbital make-up of the electronic states", "method": {"name": "r²SCAN, with Löwdin's projections of the states", "program": "our DFT code", "known_error": "In our tests on 61 crystals, our DFT code and VASP agreed within 0.05 eV on a centre and 1 point on a share nine times in ten, but another choice of orbitals often changes a share by 10 to 60% of itself, and typically moves a centre by 0.1 eV, or by 0.3 for an early metal's d and 0.7 for a metal's p."}, "notes": ["Our DFT code projects the states on free atoms' orbitals, made orthogonal by Löwdin's method, and our own script averages over energy, so counts and shares are approximate.", "A shell's centre is the mean energy of the middle 80% of its filled states, over all its element's atoms, and its marks are the means around their 10% and 90% points. Its count includes its share of the bonds, so a formally empty shell has one too.", "Energies are from the Fermi level, and states are counted down to −12 eV, or −17 for Sc 3d and Ta 5d. A shell may have gaps between its marks, so its centre is a mean and needn't be a level. Weight in a distant band can pull a mark far out, and the centre too.", "Densities of states are of both spins, and are converged to about 5%, except beside narrow peaks and in dips. Those at the Fermi level are averaged over about 0.1 eV, so beside a steep edge they take in its tail.", "The rest of the states lies in shells that aren't named, such as most elements' outer s, or in no orbital, as between the atoms. Most metals' empty p shells aren't projected on, so their neighbours' counts and shares take in part of that weight.", "The d shell of Sc is wide enough to take in part of the neighbours' states, so its weight in the filled states and at the Fermi level can be too high.", "These states are calculated without spin–orbit coupling, which would split Ta 5d."], "caution": "The crystal's structure or ground state is in some doubt; see the notes after the results.", "structure": {"cell": {"a": 4.491, "b": 13.461, "c": 6.379}, "sites": [["Sc", "2a", 0, 0, 0], ["Sc", "2d", 0, 0, 0.5], ["Sc", "4i", 0, 0.3337, 0], ["Ta", "4j", 0, 0.3346, 0.5], ["Ru", "4l", 0, 0.5, 0.2586], ["Ru", "8n", 0, 0.1699, 0.2617]], "relaxed_in": "r²SCAN", "starting_structure": "a guess, made by putting other elements into another crystal's structure, and relaxing or resizing it with learned potentials"}, "values": {"filled_shells": {"Sc 3d": {"electrons_per_atom": 1.8, "centre_eV": -2.04, "lower_mark_eV": -3.8, "upper_mark_eV": -0.6}, "Ta 5d": {"electrons_per_atom": 3.7, "centre_eV": -2.95, "lower_mark_eV": -4.3, "upper_mark_eV": -0.9}, "Ru 4d": {"electrons_per_atom": 7.4, "centre_eV": -2.25, "lower_mark_eV": -3.9, "upper_mark_eV": -0.9}}, "states_at_the_fermi_level_per_eV_per_atom": 0.28, "mean_states_per_eV_per_atom_in_ranges_from_the_fermi_level": {"−1.5 to 0 eV": 1.08, "−0.3 to 0 eV": 0.35, "0 to 0.3 eV": 0.24, "0 to 1.5 eV": 0.34}, "shares_at_the_fermi_level_percent": {"Ru 4d": 32, "Sc 3d": 23, "Ta 5d": 12, "the rest": 34}, "states_at_the_fermi_level_per_eV_per_atom_of_its_element": {"Sc 3d": 0.19, "Ta 5d": 0.19, "Ru 4d": 0.18}}, "ground_state": {"method": "r²SCAN", "program": "our DFT code", "energy_above_hull_meV_per_atom": 0, "magnetic_order": "none"}, "notes_on_the_results": {"notes": ["Within 1.5 eV of the Fermi level the density of states, per eV and atom and averaged over about 0.1 eV, is highest (1.93) at −1.40 eV. Within 1.5 eV of the Fermi level it is lowest (0.15) at +0.80 eV.", "The remaining notes are on the crystal's structure and ground state.", "Learned potentials relaxed some other structures of this formula and put them higher, and DFT didn't calculate them, so one may still be lower."]}, "run_times": {"this_property": ["Our DFT code, r²SCAN single point with density of states (12 atoms, 384 k-points, 2,816-point k-mesh for the density of states): 48 s on 16 vCPUs (AMD EPYC)."]}}